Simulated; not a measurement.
{"series": "Adsorption of compounds of Co on TiN(111), with a full layer of NH in the places of the next N", "what_changes": "the ligands", "about": "These values are gathered from the members' own records, and the series may have further members that aren't given here. A pair of members is compared in the methods that have both. The methods disagree on it if two put it in opposite orders, each by more than any stated margin, and it's otherwise too close to tell if one is within that margin. Signs are counted likewise. A percentage is null where the mean size is within the margin. Agreement between methods doesn't show that they're right.", "quantities": [{"quantity": "adsorption energy, in eV", "methods_and_checks": ["Plane-wave PAW DFT, with one adsorbate in a periodic slab's cell. A learned potential proposed the poses, r²SCAN+rVV10 relaxed the best, and the other functionals took its lowest structure, which they relaxed again on metals and left as it was elsewhere, so another form may be lower in them. Each value is for the lowest structure found in which the adsorbate stays whole, counted from the clean slab and the free adsorbate, and is negative for binding. A member that reacted in every start, or in effect in its lowest structure, is missing. Reactions weren't searched for and no barrier was calculated, so a member with no remark on a lower product may be only metastable too. Members can also differ in their cell, as each one's coverage shows, and unlike surfaces in their slab's thickness and in how fully they're ended."], "members": [{"member": "Co(CO)3(NO)", "note": "1.1 per nm²; no bond to the surface; its class is unchecked against measurements", "r²SCAN+rVV10": -0.55, "rev-vdW-DF2": -0.47, "vdW-DF2": -0.52}, {"member": "CoCp(CO)2", "note": "1.1 per nm²; no bond to the surface; its class is unchecked against measurements", "r²SCAN+rVV10": -0.65, "rev-vdW-DF2": -0.54, "vdW-DF2": -0.57}, {"member": "CoCp2", "note": "1.1 per nm²; no bond to the surface; its class is unchecked against measurements", "r²SCAN+rVV10": -0.6, "rev-vdW-DF2": -0.48, "vdW-DF2": -0.5}], "agreement": {"margin": 0.05, "all methods": {"on_each_member's_sign": {"agree": 3, "disagree": 0}, "on_each_pair's_order": {"agree": 0, "disagree": 0, "too_close_to_tell": 3}}, "rev-vdW-DF2 against r²SCAN+rVV10": {"on_each_member's_sign": {"agree": 3, "disagree": 0}, "on_each_pair's_order": {"agree": 1, "disagree": 0, "too_close_to_tell": 2}, "mean_difference": 0.103, "mean_absolute_difference_as_percent_of_the_mean_size": 17.2, "mean_absolute_difference_in_changes_between_members_as_percent_of_their_mean_size": 40.0}, "vdW-DF2 against r²SCAN+rVV10": {"on_each_member's_sign": {"agree": 3, "disagree": 0}, "on_each_pair's_order": {"agree": 0, "disagree": 0, "too_close_to_tell": 3}, "mean_difference": 0.07, "mean_absolute_difference_as_percent_of_the_mean_size": 11.7, "mean_absolute_difference_in_changes_between_members_as_percent_of_their_mean_size": 70.0}}}]}